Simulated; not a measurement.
{"series": "Adsorption of the hydrides of Si, P, S and Cl on amorphous SiO₂ with 4.1 Si–CH₃ per nm², beyond DFT", "what_changes": "the element", "about": "These values are gathered from the members' own records, and the series may have further members that aren't given here. A pair of members is compared in the methods that have both. The methods disagree on it if two put it in opposite orders, each by more than any stated margin, and it's otherwise too close to tell if one is within that margin. Signs are counted likewise. A percentage is null where the mean size is within the margin. Agreement between methods doesn't show that they're right.", "quantities": [{"quantity": "adsorption energy, in eV", "methods_and_checks": ["Plane-wave PAW DFT, with one adsorbate in a periodic slab's cell. A learned potential proposed the poses, r²SCAN+rVV10 relaxed the best, and the other functionals took its lowest structure, which they relaxed again on metals and left as it was elsewhere, so another form may be lower in them. Each value is for the lowest structure found in which the adsorbate stays whole, counted from the clean slab and the free adsorbate, and is negative for binding. A member that reacted in every start, or in effect in its lowest structure, is missing. Reactions weren't searched for and no barrier was calculated, so a member with no remark on a lower product may be only metastable too. Members can also differ in their cell, as each one's coverage shows, and unlike surfaces in their slab's thickness and in how fully they're ended. The methods beyond DFT are single points on r²SCAN+rVV10's structures. The RPA takes the whole slab and PBEsol's orbitals, and rSE adds renormalised single excitations. A CCSD(T)-corrected value is RPA+rSE's on the slab, or failing that r²SCAN+rVV10's, plus CCSD(T)'s difference from it on a capped cluster."], "members": [{"member": "SiH4", "note": "0.7 per nm²; no bond to the surface, reaching below the outermost atoms; in r²SCAN+rVV10 its class is unchecked against measurements; in CCSD(T) its class is unchecked against measurements", "CCSD(T)-corrected": -0.26, "RPA+rSE": -0.27, "RPA": -0.2, "r²SCAN+rVV10": -0.28, "rev-vdW-DF2": -0.3, "RPBE-D3": -0.31, "HSE06-D3": -0.4, "ωB97M-V": -0.34}, {"member": "H2S", "note": "0.7 per nm²; no bond to the surface, reaching below the outermost atoms; in r²SCAN+rVV10 its class is unchecked against measurements; in CCSD(T) its class is unchecked against measurements", "CCSD(T)-corrected": -0.34, "RPA+rSE": -0.35, "RPA": -0.28, "r²SCAN+rVV10": -0.36, "rev-vdW-DF2": -0.37, "RPBE-D3": -0.4, "HSE06-D3": -0.44, "ωB97M-V": -0.38}, {"member": "HCl", "note": "0.7 per nm²; hydrogen-bonded, reaching below the outermost atoms; in r²SCAN+rVV10 its class is unchecked against measurements; in CCSD(T) its class is unchecked against measurements", "CCSD(T)-corrected": -0.33, "RPA+rSE": -0.33, "RPA": -0.27, "r²SCAN+rVV10": -0.37, "rev-vdW-DF2": -0.36, "RPBE-D3": -0.37, "HSE06-D3": -0.4, "ωB97M-V": -0.36}], "agreement": {"margin": 0.05, "all methods": {"on_each_member's_sign": {"agree": 3, "disagree": 0}, "on_each_pair's_order": {"agree": 0, "disagree": 0, "too_close_to_tell": 3}}, "RPA+rSE against CCSD(T)-corrected": {"on_each_member's_sign": {"agree": 3, "disagree": 0}, "on_each_pair's_order": {"agree": 2, "disagree": 0, "too_close_to_tell": 1}, "mean_difference": -0.00667, "mean_absolute_difference_as_percent_of_the_mean_size": 2.2, "mean_absolute_difference_in_changes_between_members_as_percent_of_their_mean_size": 12.5}, "RPA against CCSD(T)-corrected": {"on_each_member's_sign": {"agree": 3, "disagree": 0}, "on_each_pair's_order": {"agree": 2, "disagree": 0, "too_close_to_tell": 1}, "mean_difference": 0.06, "mean_absolute_difference_as_percent_of_the_mean_size": 19.4, "mean_absolute_difference_in_changes_between_members_as_percent_of_their_mean_size": 0.0}, "r²SCAN+rVV10 against CCSD(T)-corrected": {"on_each_member's_sign": {"agree": 3, "disagree": 0}, "on_each_pair's_order": {"agree": 2, "disagree": 0, "too_close_to_tell": 1}, "mean_difference": -0.0267, "mean_absolute_difference_as_percent_of_the_mean_size": 8.6, "mean_absolute_difference_in_changes_between_members_as_percent_of_their_mean_size": 25.0}, "rev-vdW-DF2 against CCSD(T)-corrected": {"on_each_member's_sign": {"agree": 3, "disagree": 0}, "on_each_pair's_order": {"agree": 2, "disagree": 0, "too_close_to_tell": 1}, "mean_difference": -0.0333, "mean_absolute_difference_as_percent_of_the_mean_size": 10.8, "mean_absolute_difference_in_changes_between_members_as_percent_of_their_mean_size": 12.5}, "RPBE-D3 against CCSD(T)-corrected": {"on_each_member's_sign": {"agree": 3, "disagree": 0}, "on_each_pair's_order": {"agree": 2, "disagree": 0, "too_close_to_tell": 1}, "mean_difference": -0.05, "mean_absolute_difference_as_percent_of_the_mean_size": 16.1, "mean_absolute_difference_in_changes_between_members_as_percent_of_their_mean_size": 25.0}, "HSE06-D3 against CCSD(T)-corrected": {"on_each_member's_sign": {"agree": 3, "disagree": 0}, "on_each_pair's_order": {"agree": 0, "disagree": 0, "too_close_to_tell": 3}, "mean_difference": -0.103, "mean_absolute_difference_as_percent_of_the_mean_size": 33.3, "mean_absolute_difference_in_changes_between_members_as_percent_of_their_mean_size": 87.5}, "ωB97M-V against CCSD(T)-corrected": {"on_each_member's_sign": {"agree": 3, "disagree": 0}, "on_each_pair's_order": {"agree": 0, "disagree": 0, "too_close_to_tell": 3}, "mean_difference": -0.05, "mean_absolute_difference_as_percent_of_the_mean_size": 16.1, "mean_absolute_difference_in_changes_between_members_as_percent_of_their_mean_size": 62.5}}}]}